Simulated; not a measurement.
{"material": "Fm-3m ThO₂(111) on P2₁/c La₂Si₂O₇(001)", "family": "junctions of semiconductors and insulators", "design": {"substrate": "La2Si2O7", "film": "ThO2", "fit": 1}, "method": "One abrupt interface between two stoichiometric slabs in vacuum, at 0 K, with the film strained to the substrate. Indices are on the axes of each space group's standard setting. Each crystal was relaxed beforehand in r²SCAN+rVV10 in VASP. The learned potential PET-MAD ranked its faces and endings, and with D3 chose the arrangement, and but for magnetic metals and some other magnets set the film's thinning and inner displacements and each slab's far face, which DFT holds as they are. r²SCAN+rVV10 in our DFT code (PAW, 480 eV, dipole correction) relaxed up to 6 Å on each side of the interface, and the same atoms of each slab alone, for up to three pairs of endings. The values are those of the pair with the highest work of separation less the cost of its two cuts, which is the potential's less what the bare slabs gain in DFT. Band edges are those of the unstrained bulk crystals in HSE06, plus any spin–orbit shift from r²SCAN in VASP, lined up by the atoms' potentials in each slab's middle, and followed to the interface along any field there.", "check_against_measurements": {"summary": "The valence offsets were compared with published measurements on 103 pairs, whatever face was measured, and the conduction offsets on 40, many of them derived from measured gaps. They were 0.91 and 0.93 eV off (root mean square). Half of the valence offsets were within 0.38 eV, but 19 missed by over 1 eV, and the worst by 3.9 eV. Sorted afterwards, those with a face that is said to be made neutral by a partly filled plane, or with a warning of a field, did no better than predicting no change, and those with a gap of over 6 eV were about 1.2 eV off. The work and the dipole are unchecked. About a fifth of the library was added after this comparison: most of its magnets, ordered alloys and semimetals, every crystal of over 24 atoms, and those with Pr, Nd or a noble gas.", "properties": {"valence offset": {"bar": "missed, with a mean error in a change of 0.92 eV, against a bar of 0.35 and 1.76 for predicting no change", "least_change_taken_as_resolved": "0.95 eV"}, "conduction offset": {"bar": "missed, with a mean error in a change of 0.70 eV, against a bar of 0.35 and 1.42 for predicting no change", "least_change_taken_as_resolved": "0.95 eV"}}}, "known_limit": "Our DFT code often warns that a k-mesh, which is shifted off Γ, lacks the crystal's symmetry. For 107 bulk crystals with that warning, the HSE06 gaps were within 0.1 eV of VASP's. Its effect on the slabs is untested.", "warnings": ["Only those faces of La₂Si₂O₇ that have small cells were tried, so it may have one of lower energy.", "Nothing tests how far the two crystals would react in time, or whether this interface could be grown. Other faces, endings or oxygen contents can give very different values."], "caution": "Some of these results are doubtful; see the notes after them.", "substrate": {"formula": "La2Si2O7", "space_group": "P2_1/c", "lattice_lengths_A": [5.424, 8.746, 14.177], "face": "(001)", "cells_in_the_ending": 1, "outer_planes_before_relaxing": "LaO₂, SiO at 0.9 Å, LaO₂ at 2.1 Å, O₂ at 2.4 Å", "on_the_relaxed_bare_face": "each element's outermost atom lies at a depth of 0.0 Å for O, 0.4 Å for La and 0.7 Å for Si", "hse06_gap_eV": 6.95, "r2scan_rvv10_gap_without_spin_orbit_coupling_eV": 5.57, "spin_orbit_coupling_included": true, "bare_ionisation_energy_eV": 8.19, "bare_electron_affinity_eV": 1.24}, "film": {"formula": "ThO2", "space_group": "Fm-3m", "lattice_lengths_A": [5.59, 5.59, 5.59], "face": "(111)", "cells_in_the_ending": 1, "outer_planes_before_relaxing": "O, Th at 0.8 Å, O at 1.6 Å", "on_the_relaxed_bare_face": "each element's outermost atom lies at a depth of 0.0 Å for O and 0.8 Å for Th", "note": "The lattice lengths are the unstrained crystal's, and the bare levels the strained film's.", "hse06_gap_eV": 6.03, "r2scan_rvv10_gap_without_spin_orbit_coupling_eV": 4.88, "spin_orbit_coupling_included": true, "bare_ionisation_energy_eV": 6.94, "bare_electron_affinity_eV": 0.91}, "fit": "7 cells of ThO₂(111) on 2 of La₂Si₂O₇(001), with [12-3] along [110], in 94.9 Å² and 258 atoms; the film is strained by +3.7% and −3.4% in the plane and +0.1% along its normal", "values": {"valence_offset_eV": 0.71, "conduction_offset_eV": -0.21, "work_of_separation_J_per_m2": 0.9, "shortest_distance_across_A": 2.31, "interface_dipole_eV": -0.54, "alignment": "straddling (type I), with the lower conduction edge in ThO₂ and the higher valence edge in ThO₂"}, "standard_errors": {}, "definitions": {"valence_offset_eV": "The film's valence edge less the substrate's.", "conduction_offset_eV": "The film's conduction edge less the substrate's.", "work_of_separation_J_per_m2": "The energy to part the interface into two relaxed slabs, with the film still strained.", "shortest_distance_across_A": "The shortest distance between an atom of the substrate and one of the film.", "interface_dipole_eV": "How far joining raises the film's levels against the substrate's, from where a common vacuum level puts them."}, "search": ["the learned potential PET-MAD, with D3's dispersion, relaxed 64 placings of 2 pairs of endings, and has a work of separation of 0.86 J/m² for this one", "La₂Si₂O₇ ends, before relaxing and in one cell of its face, in LaO₂, SiO at 0.9 Å, LaO₂ at 2.1 Å, O₂ at 2.4 Å", "ThO₂ ends, before relaxing and in one cell of its face, in O, Th at 0.8 Å, O at 1.6 Å"], "other_endings": ["in the same DFT with La₂Si₂O₇ ending in LaO, O at 0.4 Å, SiO at 1.2 Å, LaO₂ at 2.4 Å, which ranks 0.36 J/m² behind: valence offset +0.80 eV, conduction offset −0.12 eV, dipole −0.44 eV and work of separation 0.65 J/m², with a bare ionisation energy of 8.18 eV for La₂Si₂O₇ and O–La nearest across (its joined cell's furthest atom, of La, moved 1.59 Å; less sure, for a rearranged joined cell and a rearranged bare slab)"], "bonding": "shortest distance across 2.31 Å (O–La, the film's atom first); contacts within 1.17 times their covalent radii and 0.7 Å of both atoms' shortest: O–La 4.2 per nm² at 2.31–2.79 Å, Th–O 5.3 per nm² at 2.39–2.96 Å, Th–Si 1.1 per nm² at 3.48 Å", "structure": {"cell_A": [[5.424, 8.746, 0.0], [-5.424, 8.746, 0.0], [0.0, 0.0, 51.84]], "symbols": "O O La Si O O La O O O Si Si O O O La O O Si La O O O O La Si O O La O O O Si Si O O O La O O Si La O O O O La Si O O La O O O Si Si O O O La O O Si La O O O O La Si O O La O O O Si Si O O O La O O Si La O O O O La Si O O La O O O Si Si O O O La O O Si La O O O O La Si O O La O O O Si Si O O O La O O Si La O O O Th O O Th O O Th O O Th O O Th O O Th O O Th O O Th O O Th O O Th O O Th O O Th O O Th O O Th O O Th O O Th O O Th O O Th O O Th O O Th O O Th O O Th O O Th O O Th O O Th O O Th O O Th O O Th O O Th O O Th O O Th O O Th O O Th O O Th O O Th O O Th O O Th O O Th O O Th O O Th O O Th O O Th O", "substrate_atoms": 132, "positions_from_the_learned_potential_A": [[0.54, 3.92, 7.19], [-1.93, 12.0, 6.57], [-3.74, 10.9, 7.11], [-1.02, 12.96, 7.51], [-1.37, 14.52, 7.55], [1.25, 6.98, 8.72], [4.32, 7.54, 8.8], [0.1, 1.23, 8.78], [-1.27, 12.36, 9.06], [-2.48, 9.98, 9.02], [-1.14, 10.81, 9.48], [1.47, 6.64, 10.26], [2.85, 7.35, 10.76], [1.41, 5.08, 10.73], [0.22, 7.45, 10.99], [-3.96, 9.67, 11.03], [-0.9, 10.66, 11.07], [-3.46, 11.62, 12.16], [1.58, 4.43, 12.22], [4.2, 7.08, 12.91], [2.81, 5.11, 13.04], [0.22, 4.67, 13.1], [-2.7, 9.04, 13.2], [0.14, 0.74, 13.27], [-1.26, 11.45, 13.39], [-4.05, 8.81, 14.08], [0.98, 7.25, 14.14], [3.78, 6.43, 15.21], [1.49, 5.32, 15.26], [-2.65, 11.84, 15.4], [-3.88, 9.43, 15.57], [0.18, 3.02, 15.66], [-3.88, 10.97, 16.08], [-1.36, 15.27, 16.79], [0.01, 5.73, 17.22], [4.07, 8.06, 17.3], [2.84, 5.65, 17.47], [-1.31, 12.17, 17.61], [-3.59, 11.06, 17.66], [-0.79, 10.25, 18.73], [4.24, 8.68, 18.79], [1.44, 6.04, 19.48], [0.05, 8.01, 19.61], [2.88, 8.45, 19.67], [-0.03, 12.82, 19.77], [-2.62, 12.38, 19.83], [-4.01, 10.42, 19.96], [-1.38, 13.03, 20.67], [-1.76, 14.59, 20.8], [0.96, 6.64, 21.71], [4.23, 7.85, 21.79], [-0.02, 1.32, 21.93], [-1.22, 12.39, 22.17], [-2.68, 10.13, 22.31], [-1.25, 10.84, 22.7], [1.36, 6.71, 23.25], [2.67, 7.6, 23.63], [1.75, 5.21, 23.82], [0.17, 7.63, 23.9], [-4.25, 9.9, 24.22], [-0.91, 10.64, 24.26], [1.26, 3.08, 25.46], [0.94, 4.63, 25.19], [-1.57, 14.79, 25.25], [1.76, 5.54, 26.31], [-0.57, 5.04, 24.98], [0.54, 12.67, 7.19], [-1.93, 3.25, 6.57], [1.68, 10.9, 7.11], [-1.02, 4.22, 7.51], [-1.37, 5.78, 7.55], [-4.18, 6.98, 8.72], [-1.11, 7.54, 8.8], [0.1, 9.98, 8.78], [-1.27, 3.62, 9.06], [2.94, 9.98, 9.02], [-1.14, 2.06, 9.48], [-3.95, 6.64, 10.26], [-2.57, 7.35, 10.76], [1.41, 13.82, 10.73], [0.22, 16.19, 10.99], [1.46, 9.67, 11.03], [-0.9, 1.91, 11.07], [1.96, 11.62, 12.16], [1.58, 13.18, 12.22], [-1.22, 7.08, 12.91], [-2.62, 5.11, 13.04], [0.22, 13.41, 13.1], [2.73, 9.04, 13.2], [0.14, 9.48, 13.27], [-1.26, 2.7, 13.39], [1.37, 8.81, 14.08], [-4.44, 7.25, 14.14], [-1.64, 6.43, 15.21], [1.49, 14.06, 15.26], [2.77, 11.84, 15.4], [1.54, 9.43, 15.57], [0.18, 11.76, 15.66], [1.55, 10.97, 16.08], [-1.36, 6.52, 16.79], [0.01, 14.47, 17.22], [-1.35, 8.06, 17.3], [-2.58, 5.65, 17.47], [-1.31, 3.43, 17.61], [1.83, 11.06, 17.66], [-0.79, 1.5, 18.73], [-1.18, 8.68, 18.79], [1.44, 14.79, 19.48], [0.05, 16.76, 19.61], [-2.54, 8.45, 19.67], [-0.03, 4.08, 19.77], [2.8, 12.38, 19.83], [1.41, 10.42, 19.96], [-1.39, 4.3, 20.65], [-1.78, 5.86, 20.7], [1.07, 15.37, 21.87], [-1.31, 7.8, 21.81], [-0.05, 10.0, 21.93], [-1.22, 3.68, 22.15], [2.74, 10.18, 22.13], [-1.3, 2.13, 22.62], [1.31, 15.34, 23.47], [-2.78, 7.46, 23.84], [1.22, 13.83, 24.1], [0.08, 16.27, 24.08], [1.36, 9.87, 24.22], [-1.08, 1.78, 24.17], [1.82, 11.61, 25.74], [1.41, 13.17, 25.64], [-1.28, 7.03, 25.72], [-2.99, 5.44, 26.35], [-0.11, 13.31, 26.23], [0.51, 3.45, 45.27], [-0.98, 1.77, 44.53], [-4.12, 10.11, 43.69], [-0.95, 1.73, 42.18], [-4.06, 10.07, 41.36], [0.59, 3.41, 40.54], [-4.03, 10.05, 38.94], [0.61, 3.4, 38.12], [-0.96, 1.74, 37.31], [0.62, 3.39, 35.71], [-0.94, 1.73, 34.89], [-4.06, 10.07, 34.08], [-0.89, 1.71, 32.49], [-4.01, 10.06, 31.65], [0.7, 3.39, 30.77], [-3.97, 9.97, 29.28], [0.75, 3.36, 28.35], [-0.77, 1.68, 27.66], [-1.81, 9.7, 45.27], [-3.31, 8.01, 44.53], [-1.02, 7.62, 43.69], [-3.27, 7.98, 42.18], [-0.96, 7.57, 41.36], [-1.73, 9.66, 40.54], [-0.93, 7.55, 38.94], [-1.72, 9.64, 38.12], [-3.28, 7.99, 37.31], [-1.71, 9.63, 35.71], [-3.27, 7.98, 34.89], [-0.96, 7.58, 34.08], [-3.27, 7.94, 32.47], [-0.89, 7.54, 31.68], [-1.74, 9.64, 30.9], [-0.87, 7.57, 29.39], [-1.71, 9.57, 28.49], [-3.1, 8.0, 27.5], [5.16, 8.45, 45.27], [3.66, 6.77, 44.53], [0.53, 15.11, 43.69], [3.7, 6.73, 42.18], [0.59, 15.07, 41.36], [-0.18, 17.15, 40.54], [0.62, 15.05, 38.94], [-0.17, 17.14, 38.12], [3.69, 6.74, 37.31], [-0.16, 17.13, 35.71], [3.7, 6.73, 34.89], [0.59, 15.07, 34.08], [3.76, 6.68, 32.46], [0.62, 15.04, 31.69], [5.2, 8.44, 30.83], [0.64, 15.15, 29.35], [-0.12, 17.14, 28.48], [3.94, 6.77, 27.42], [-2.58, 5.95, 45.27], [1.34, 13.01, 44.53], [-1.8, 3.87, 43.69], [1.38, 12.97, 42.18], [-1.73, 3.83, 41.36], [-2.51, 5.91, 40.54], [-1.71, 3.8, 38.94], [-2.49, 5.9, 38.12], [1.37, 12.99, 37.31], [-2.48, 5.88, 35.71], [1.38, 12.98, 34.89], [-1.73, 3.83, 34.08], [1.42, 12.92, 32.48], [-1.66, 3.75, 31.67], [-2.47, 5.85, 30.94], [-1.53, 3.66, 29.32], [-2.5, 5.84, 28.63], [1.44, 12.87, 28.48], [-1.03, 13.44, 45.27], [-2.53, 11.76, 44.53], [-0.25, 11.36, 43.69], [-2.5, 11.73, 42.18], [-0.18, 11.32, 41.36], [-0.96, 13.41, 40.54], [-0.16, 11.3, 38.94], [-0.94, 13.39, 38.12], [-2.51, 11.74, 37.31], [-0.93, 13.38, 35.71], [-2.49, 11.73, 34.89], [-0.18, 11.32, 34.08], [-2.45, 11.71, 32.48], [-0.1, 11.24, 31.63], [-0.88, 13.3, 30.82], [0.0, 10.93, 29.23], [-0.84, 13.27, 28.5], [-2.37, 11.67, 27.87], [2.06, 10.95, 45.27], [0.56, 9.26, 44.53], [2.85, 8.87, 43.69], [0.6, 9.23, 42.18], [2.92, 8.82, 41.36], [2.14, 10.91, 40.54], [2.94, 8.8, 38.94], [2.15, 10.89, 38.12], [0.59, 9.24, 37.31], [2.17, 10.88, 35.71], [0.61, 9.23, 34.89], [2.92, 8.82, 34.08], [0.66, 9.19, 32.48], [2.95, 8.77, 31.62], [2.25, 10.85, 30.82], [2.94, 8.74, 29.16], [2.41, 10.9, 28.42], [0.22, 8.56, 27.01], [1.29, 7.2, 45.27], [-0.21, 5.52, 44.53], [2.08, 5.12, 43.69], [-0.17, 5.48, 42.18], [2.14, 5.07, 41.36], [1.37, 7.16, 40.54], [2.17, 5.05, 38.94], [1.38, 7.15, 38.12], [-0.18, 5.49, 37.31], [1.39, 7.13, 35.71], [-0.17, 5.48, 34.89], [2.14, 5.08, 34.08], [-0.11, 5.42, 32.48], [2.19, 5.03, 31.64], [1.41, 7.13, 30.85], [2.27, 5.09, 29.25], [1.36, 7.03, 28.36], [-0.32, 5.5, 27.86]], "relaxed_positions_A": [[0.54, 3.92, 7.19], [-1.93, 12.0, 6.57], [-3.74, 10.9, 7.11], [-1.02, 12.96, 7.51], [-1.37, 14.52, 7.55], [1.25, 6.98, 8.72], [4.32, 7.54, 8.8], [0.1, 1.23, 8.78], [-1.27, 12.36, 9.06], [-2.48, 9.98, 9.02], [-1.14, 10.81, 9.48], [1.47, 6.64, 10.26], [2.85, 7.35, 10.76], [1.41, 5.08, 10.73], [0.22, 7.45, 10.99], [-3.96, 9.67, 11.03], [-0.9, 10.66, 11.07], [-3.46, 11.62, 12.16], [1.58, 4.43, 12.22], [4.2, 7.08, 12.91], [2.81, 5.11, 13.04], [0.22, 4.67, 13.1], [-2.7, 9.04, 13.2], [0.14, 0.74, 13.27], [-1.26, 11.45, 13.39], [-4.05, 8.81, 14.08], [0.98, 7.25, 14.14], [3.78, 6.43, 15.21], [1.49, 5.32, 15.26], [-2.65, 11.84, 15.4], [-3.88, 9.43, 15.57], [0.18, 3.02, 15.66], [-3.88, 10.97, 16.08], [-1.36, 15.27, 16.79], [0.01, 5.73, 17.22], [4.07, 8.06, 17.3], [2.84, 5.65, 17.47], [-1.31, 12.17, 17.61], [-3.59, 11.06, 17.66], [-0.79, 10.25, 18.73], [4.24, 8.68, 18.79], [1.44, 6.04, 19.48], [0.05, 8.01, 19.61], [2.88, 8.45, 19.67], [-0.03, 12.82, 19.77], [-2.62, 12.38, 19.83], [-4.01, 10.42, 19.96], [-1.38, 13.04, 20.68], [-1.76, 14.6, 20.79], [0.96, 6.64, 21.7], [4.24, 7.86, 21.78], [-0.02, 1.33, 21.92], [-1.23, 12.4, 22.18], [-2.68, 10.14, 22.32], [-1.25, 10.85, 22.7], [1.37, 6.7, 23.24], [2.69, 7.59, 23.62], [1.77, 5.19, 23.8], [0.19, 7.62, 23.91], [-4.26, 9.91, 24.23], [-0.9, 10.65, 24.26], [1.27, 3.1, 25.49], [0.95, 4.64, 25.18], [-1.56, 14.79, 25.23], [1.74, 5.61, 26.27], [-0.56, 5.02, 24.92], [0.54, 12.67, 7.19], [-1.93, 3.25, 6.57], [1.68, 10.9, 7.11], [-1.02, 4.22, 7.51], [-1.37, 5.78, 7.55], [-4.18, 6.98, 8.72], [-1.11, 7.54, 8.8], [0.1, 9.98, 8.78], [-1.27, 3.62, 9.06], [2.94, 9.98, 9.02], [-1.14, 2.06, 9.48], [-3.95, 6.64, 10.26], [-2.57, 7.35, 10.76], [1.41, 13.82, 10.73], [0.22, 16.19, 10.99], [1.46, 9.67, 11.03], [-0.9, 1.91, 11.07], [1.96, 11.62, 12.16], [1.58, 13.18, 12.22], [-1.22, 7.08, 12.91], [-2.62, 5.11, 13.04], [0.22, 13.41, 13.1], [2.73, 9.04, 13.2], [0.14, 9.48, 13.27], [-1.26, 2.7, 13.39], [1.37, 8.81, 14.08], [-4.44, 7.25, 14.14], [-1.64, 6.43, 15.21], [1.49, 14.06, 15.26], [2.77, 11.84, 15.4], [1.54, 9.43, 15.57], [0.18, 11.76, 15.66], [1.55, 10.97, 16.08], [-1.36, 6.52, 16.79], [0.01, 14.47, 17.22], [-1.35, 8.06, 17.3], [-2.58, 5.65, 17.47], [-1.31, 3.43, 17.61], [1.83, 11.06, 17.66], [-0.79, 1.5, 18.73], [-1.18, 8.68, 18.79], [1.44, 14.79, 19.48], [0.05, 16.76, 19.61], [-2.54, 8.45, 19.67], [-0.03, 4.08, 19.77], [2.8, 12.38, 19.83], [1.41, 10.42, 19.96], [-1.39, 4.31, 20.66], [-1.78, 5.87, 20.7], [1.04, 15.37, 21.86], [-1.29, 7.81, 21.82], [-0.06, 10.01, 21.92], [-1.23, 3.68, 22.16], [2.73, 10.18, 22.13], [-1.3, 2.13, 22.62], [1.31, 15.34, 23.46], [-2.76, 7.43, 23.82], [1.2, 13.82, 24.08], [0.09, 16.27, 24.09], [1.35, 9.88, 24.24], [-1.08, 1.77, 24.17], [1.82, 11.61, 25.71], [1.4, 13.17, 25.63], [-1.25, 6.98, 25.7], [-3.0, 5.46, 26.31], [-0.14, 13.3, 26.21], [0.51, 3.41, 45.29], [-0.99, 1.73, 44.55], [-4.13, 10.07, 43.71], [-0.95, 1.69, 42.21], [-4.07, 10.03, 41.38], [0.58, 3.37, 40.56], [-4.04, 10.01, 38.96], [0.6, 3.36, 38.15], [-0.97, 1.7, 37.33], [0.61, 3.34, 35.73], [-0.95, 1.69, 34.92], [-4.07, 10.03, 34.1], [-0.91, 1.67, 32.51], [-4.02, 10.02, 31.69], [0.67, 3.35, 30.81], [-3.98, 9.95, 29.29], [0.71, 3.33, 28.39], [-0.78, 1.63, 27.67], [-1.82, 9.66, 45.29], [-3.32, 7.97, 44.55], [-1.03, 7.58, 43.71], [-3.28, 7.94, 42.21], [-0.97, 7.53, 41.38], [-1.74, 9.62, 40.56], [-0.94, 7.51, 38.96], [-1.73, 9.6, 38.15], [-3.29, 7.95, 37.33], [-1.71, 9.59, 35.73], [-3.28, 7.94, 34.92], [-0.97, 7.54, 34.1], [-3.27, 7.92, 32.5], [-0.91, 7.51, 31.7], [-1.73, 9.61, 30.92], [-0.89, 7.53, 29.38], [-1.69, 9.56, 28.51], [-3.05, 7.99, 27.48], [5.16, 8.41, 45.29], [3.66, 6.72, 44.55], [0.52, 15.07, 43.71], [3.69, 6.69, 42.21], [0.58, 15.03, 41.38], [-0.19, 17.11, 40.56], [0.61, 15.01, 38.96], [-0.18, 17.1, 38.15], [3.68, 6.7, 37.33], [-0.16, 17.09, 35.73], [3.7, 6.69, 34.92], [0.58, 15.03, 34.1], [3.74, 6.65, 32.49], [0.61, 15.01, 31.71], [5.21, 8.38, 30.86], [0.65, 15.11, 29.33], [-0.11, 17.11, 28.5], [3.94, 6.75, 27.43], [-2.59, 5.91, 45.29], [1.33, 12.97, 44.55], [-1.8, 3.83, 43.71], [1.37, 12.93, 42.21], [-1.74, 3.78, 41.38], [-2.52, 5.87, 40.56], [-1.71, 3.76, 38.96], [-2.5, 5.86, 38.15], [1.36, 12.95, 37.33], [-2.49, 5.84, 35.73], [1.37, 12.94, 34.92], [-1.74, 3.79, 34.1], [1.4, 12.89, 32.5], [-1.67, 3.73, 31.7], [-2.48, 5.82, 30.95], [-1.58, 3.64, 29.31], [-2.51, 5.79, 28.62], [1.44, 12.84, 28.33], [-1.04, 13.4, 45.29], [-2.54, 11.72, 44.55], [-0.25, 11.32, 43.71], [-2.5, 11.68, 42.21], [-0.19, 11.28, 41.38], [-0.97, 13.37, 40.56], [-0.16, 11.26, 38.96], [-0.95, 13.35, 38.15], [-2.52, 11.7, 37.33], [-0.94, 13.34, 35.73], [-2.5, 11.69, 34.92], [-0.19, 11.28, 34.1], [-2.47, 11.68, 32.5], [-0.12, 11.23, 31.68], [-0.89, 13.29, 30.85], [-0.03, 10.97, 29.25], [-0.85, 13.25, 28.49], [-2.38, 11.64, 27.87], [2.06, 10.9, 45.29], [0.56, 9.22, 44.55], [2.84, 8.82, 43.71], [0.6, 9.19, 42.21], [2.91, 8.78, 41.38], [2.13, 10.87, 40.56], [2.94, 8.76, 38.96], [2.15, 10.85, 38.15], [0.58, 9.2, 37.33], [2.16, 10.84, 35.73], [0.6, 9.19, 34.92], [2.91, 8.78, 34.1], [0.64, 9.17, 32.5], [2.94, 8.74, 31.67], [2.22, 10.82, 30.85], [2.93, 8.71, 29.18], [2.34, 10.86, 28.44], [0.33, 8.62, 27.06], [1.28, 7.16, 45.29], [-0.22, 5.48, 44.55], [2.07, 5.08, 43.71], [-0.18, 5.44, 42.21], [2.13, 5.03, 41.38], [1.36, 7.12, 40.56], [2.16, 5.01, 38.96], [1.37, 7.11, 38.15], [-0.19, 5.45, 37.33], [1.39, 7.09, 35.73], [-0.18, 5.44, 34.92], [2.13, 5.04, 34.1], [-0.12, 5.4, 32.5], [2.17, 5.01, 31.67], [1.4, 7.1, 30.87], [2.24, 5.05, 29.25], [1.37, 7.01, 28.39], [-0.31, 5.46, 27.84]], "largest_force_eV_per_A": 0.031}, "notes_on_the_results": {"warnings": ["The joined cell has rearranged, moving an atom of O in La₂Si₂O₇ by 1.5 Å, and another search could end elsewhere.", "Alone, the slab of La₂Si₂O₇ has rearranged, moving an atom of La by 2.4 Å. Its bare levels are that slab's, and the work is measured against it."]}, "run_times": ["structure search with the learned potential PET-MAD and D3 (258 atoms): 1,051 s on 16 vCPUs (AMD EPYC).", "r²SCAN+rVV10 potentials and edges of a bulk crystal in our DFT code, 2 runs (3 to 44 atoms): 4 to 11 s each on 16 vCPUs (AMD EPYC).", "HSE06 band edges of a bulk crystal in our DFT code (44 atoms): 19 s on 60 vCPUs (AMD EPYC).", "HSE06 band edges of a bulk crystal in our DFT code (3 atoms): 6 s on 16 vCPUs (AMD EPYC).", "r²SCAN+rVV10 relaxation of a slab in our DFT code, 5 runs (126 to 258 atoms): 126 to 1,431 s each on 16 vCPUs (AMD EPYC, Intel Xeon).", "r²SCAN+rVV10 single point of a slab in our DFT code, 5 runs (126 to 258 atoms): 53 to 287 s each on 16 vCPUs (AMD EPYC, Intel Xeon)."]}